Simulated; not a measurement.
{"formula": "La2BeSb4", "space_group": "P-4m2", "property": "orbital make-up of the electronic states", "method": {"name": "r²SCAN+rVV10, with Löwdin's projections of the states", "program": "our DFT code", "known_error": "In our tests on 61 crystals, our DFT code and VASP agreed within 0.05 eV on a centre and 1 point on a share nine times in ten, but another choice of orbitals often changes a share by 10 to 60% of itself, and typically moves a centre by 0.1 eV, or by 0.3 for an early metal's d and 0.7 for a metal's p."}, "notes": ["Our DFT code projects the states on free atoms' orbitals, made orthogonal by Löwdin's method, and our own script averages over energy, so counts and shares are approximate.", "A shell's centre is the mean energy of the middle 80% of its filled states, over all its element's atoms, and its marks are the means around their 10% and 90% points. Its count includes its share of the bonds, so a formally empty shell has one too.", "Energies are from the Fermi level, and states are counted down to −12 eV, or −17 for La 5d, Sb 5s and Sb 5p. A shell may have gaps between its marks, so its centre is a mean and needn't be a level. Weight in a distant band can pull a mark far out, and the centre too.", "Densities of states are of both spins, and are converged to about 5%, except beside narrow peaks and in dips. Those at the Fermi level are averaged over about 0.1 eV, so beside a steep edge they take in its tail.", "The rest of the states lies in shells that aren't named, such as most elements' outer s, or in no orbital, as between the atoms. Most metals' empty p shells aren't projected on, so their neighbours' counts and shares take in part of that weight.", "The d shell of La is wide enough to take in part of the neighbours' states, so its weight in the filled states and at the Fermi level can be too high.", "The f shell of La is empty in the free atom, so its count is mixed in from other states, and its weight in the filled states and at the Fermi level depends much on the projection.", "These states are calculated without spin–orbit coupling, which would split Sb 5p."], "structure": {"cell": {"a": 4.356, "c": 10.028}, "sites": [["La", "2g", 0, 0.5, 0.2396], ["Be", "1a", 0, 0, 0], ["Sb", "1c", 0.5, 0.5, 0.5], ["Sb", "1d", 0, 0, 0.5], ["Sb", "2g", 0, 0.5, 0.8714]], "relaxed_in": "r²SCAN+rVV10", "starting_structure": "a guess, made by putting other elements into another crystal's structure, and relaxing or resizing it with learned potentials"}, "values": {"filled_shells": {"La 5d": {"electrons_per_atom": 2.1, "centre_eV": -2.56, "lower_mark_eV": null, "upper_mark_eV": -0.8}, "La 4f": {"electrons_per_atom": 0.2, "centre_eV": -1.46, "lower_mark_eV": -4.8, "upper_mark_eV": -0.2}, "Sb 5s": {"electrons_per_atom": 1.5, "centre_eV": -9.16, "lower_mark_eV": -10.7, "upper_mark_eV": -5.4}, "Sb 5p": {"electrons_per_atom": 3.4, "centre_eV": -2.47, "lower_mark_eV": -5.2, "upper_mark_eV": -0.8}}, "states_at_the_fermi_level_per_eV_per_atom": 0.33, "mean_states_per_eV_per_atom_in_ranges_from_the_fermi_level": {"−1.5 to 0 eV": 0.57, "−0.3 to 0 eV": 0.3, "0 to 0.3 eV": 0.26, "0 to 1.5 eV": 0.29}, "shares_at_the_fermi_level_percent": {"Sb 5p": 66, "La 5d": 16, "La 4f": 7, "Sb 5s": 5, "the rest": 5}, "states_at_the_fermi_level_per_eV_per_atom_of_its_element": {"La 5d": 0.19, "La 4f": 0.085, "Sb 5s": 0.028, "Sb 5p": 0.38}}, "ground_state": {"method": "r²SCAN+rVV10", "program": "our DFT code", "energy_above_hull_meV_per_atom": 0, "magnetic_order": "none"}, "notes_on_the_results": {"notes": ["Part of La 5d lies far down, among the s bands, which pull its lower mark down to −8.1 eV, so that isn't given as a value.", "Within 1.5 eV of the Fermi level the density of states, per eV and atom and averaged over about 0.1 eV, is highest (1.07) at −1.15 eV. It stays above half of that from −1.93 to −0.88 eV, which reaches beyond those 1.5 eV. Within 1.5 eV of the Fermi level it is lowest (0.16) at +0.90 eV."]}, "run_times": {"this_property": ["Our DFT code, r²SCAN+rVV10 single point with density of states (7 atoms, 256 k-points, 1,575-point k-mesh for the density of states): 22 s on 16 vCPUs (Intel Xeon)."]}}